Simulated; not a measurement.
{"reaction": "CuCl + (CH3)3CNH2 → Cu((CH3)3CNH) + HCl", "what": "Protolysis in the gas: the (CH3)3CNH of (CH3)3CNH2 takes the place of Cl on Cu, and that leaves with its H.", "about": "One reaction of two uncharged molecules in the gas. The first is a precursor for atomic layer or chemical vapour deposition, a fragment of one or the product of its earlier exchanges, and the other a co-reactant, etchant, by-product or radical that it may meet. Such reactions run where doses overlap, and are only analogues of those on a surface. The reaction was listed by rule, so the same pair may react faster in another way, and its molecules may never have been made. Each is taken as a monomer, though some, such as BH3 and many of Al's, dimerise. Formulas show which atoms are joined, and no multiple bonds.", "method": {"program": "PySCF 2.15.1, in Gaussian basis sets with density fitting. Elements beyond Kr have scalar-relativistic core potentials, and lighter ones no relativity.", "search": "The learned potential OrbMol-v2 searched each molecule's shapes, conformers and spins. It sought the path from random guesses with the bonds half made, and by drawing the free molecules together, and followed each saddle down on both sides. Isomers of one complex are taken to interconvert freely.", "structures": "The lowest few forms of each molecule and the lowest path's saddles were relaxed in ωB97X-D3(BJ), in def2-TZVP with def2-SVP on C and H. So were that path's intermediates, and the reactants' complex and the deepest one where the potential binds them by over 34 kJ/mol, in one whole spin. That functional also gave the harmonic vibrations (by finite differences), the dipoles, the Mayer bond orders and the Hirshfeld charges, whose free atoms are spherical, spin-restricted Hartree–Fock ones.", "energies": "Single points on those structures in def2-TZVPD, with no counterpoise correction. ωB97M-V is the main method, and each molecule has the spin that is lowest in it. Open shells are unrestricted, and so is a singlet saddle, pair's complex or molecule with a partly filled d shell, where ωB97X-D3(BJ) finds that lower. Those states were tested for stability only in that functional, from which the others start. The d⁰ molecules of Cr, Ru and Os were tested too, unless a doubt says otherwise, but are taken as open shells only where all four functionals prefer that by 8 kJ/mol or more, since exact exchange favours it. Other singlet molecules are restricted and untested. r²SCAN has no exact exchange, and usually puts barriers too low. Spin–orbit coupling is left out, but for the levels of free O, OH and halogen atoms, which are from separate first-order PBE0 runs in our DFT code.", "CCSD(T)": "On restricted Hartree–Fock orbitals with a frozen core, in def2-TZVPP, plus MP2's change on going to def2-QZVPP. It isn't extrapolated to a complete basis. Transition metals' outer s and p shells, and the d shells of Ga to Br and In to I, are correlated in these valence bases with no counterpoise correction, which overbinds their saddles and complexes (by up to 26 kJ/mol, or 39%, in a few tests in MP2).", "thermal_terms": "Ideal gases at 1 bar, of rigid rotors with unscaled harmonic vibrations, each in one conformer. The entropy of modes under about 100 cm⁻¹ is damped by Grimme's formula. All the methods share these terms.", "rates": "Transition-state theory from the free reactants over each saddle, with Eckart's tunnelling. That is in series with their meeting, as hard spheres 5 Å across, and with the products' parting, by detailed balance with such a meeting (or for a single product, with its falling apart at kT/h). They're forward rates, in the limit of high pressure, with any complex in a steady state. An error of 10 kJ/mol changes one eightfold at 300 °C. The shared entropies' error can be tenfold too, and isn't in the spread."}, "known_errors": ["Against measurements on small molecules, ωB97M-V missed three of our five marks. Its reaction enthalpies are off by 7 kJ/mol on average (8%) in 27 cases with no transition metal, which passed, and by 20 (24%) in 14 with one, which missed. Its 16 rates of abstraction are off threefold on average, which passed. Its 12 other rates are off twentyfold, and their changes between like cases by 106%, which missed. The worst are its only two of transition metals: Ti(NMe2)4 with NH3 is ten million times too slow, for no known reason, and Fe(CO)4 with H2, which changes spin, 20,000 times too fast. Its 20 activation energies are off by 7 kJ/mol (42%), which missed. In that order CCSD(T), which lacks that Ti case, is off by 6%, 16%, elevenfold, eightfold and 21%. Four more cases have no calculated rate. Nearly all the rates are of silanes and germanes, and none is of Mo, W, Ru, Rh or Ir, nor of an exchange between centres, a silylation, an addition to an oxo or a transfer of O.", "In 47 random cases with a rate, most of them small, a separate search from other random starts gave one over ten times higher in 1 (2%), by 300,000 times, and over ten times lower in 2.", "DFT refines only the potential's lowest saddle for a stage, unless that fails. "], "molecules": {"CuCl": {"spin": "singlet", "reacting_bonds": ["Cu–Cl 2.08 Å, order 0.94"], "charges_e": ["Cu +0.42"], "dipole_D": 5.57, "symmetry_number": 1}, "(CH3)3CNH2": {"spin": "singlet", "reacting_bonds": ["H–N 1.02 Å, order 0.99"], "dipole_D": 1.29, "symmetry_number": 1}, "Cu((CH3)3CNH)": {"spin": "singlet", "reacting_bonds": ["Cu–N 1.83 Å, order 0.96"], "charges_e": ["Cu +0.35"], "dipole_D": 3.08, "symmetry_number": 1}, "HCl": {"spin": "singlet", "reacting_bonds": ["H–Cl 1.28 Å, order 0.99"], "dipole_D": 1.26, "symmetry_number": 1}}, "reaction_enthalpy_at_298_K_kJ_mol": {"ωB97M-V": 140.7, "PW6B95-D3(BJ)": 135.9, "PBE0-D3(BJ)": 135.5, "r²SCAN-D4": 118.9, "CCSD(T)": 124.8, "range": "21.8 kJ/mol, 17% of their mean size", "signs": "agree"}, "of_which_zero_point_kJ_mol": -15.0, "reaction_entropy_at_298_K_J_mol_K": -3.3, "ωB97M-V_reaction_free_energy_at_1_bar_kJ_mol": {"100 °C": 142.2, "200 °C": 142.8, "300 °C": 143.4, "400 °C": 143.9}, "paths": [{"whole_spin": "singlet", "tries": 72, "path": "The lowest found. A lower one may exist.", "stages": [{"no_barrier": "On the potential the free products can fall together into the reactants' complex with no barrier. ωB97X-D3(BJ) single points at 23 places on that approach, from +3 to -357 kJ/mol over those molecules in their lowest spins, show none over 4 kJ/mol, though one between two of them wouldn't show, and that functional and basis tend to bind more than ωB97M-V does."}], "lowest_complexes_found": [{"what": "the reactants' complex", "enthalpy_over_the_free_reactants_at_298_K_kJ_mol": {"ωB97M-V": -176.4, "PW6B95-D3(BJ)": -176.1, "PBE0-D3(BJ)": -183.0, "r²SCAN-D4": -203.2, "range": "27.1 kJ/mol, 15% of their mean size", "signs": "agree"}, "entropy_at_298_K_J_mol_K": -153.2, "parting": ["Cu–Cl 2.09 Å, order 0.96", "H–N 1.02 Å, order 0.96"], "forming": ["Cu–N 1.95 Å, order 0.51", "H–Cl 4.50 Å, order 0.00"], "charge_on_the_first_reactants_atoms_e": -0.24}]}], "rates": {"no_saddle": "The methods enter only by the reaction's free energy, so their agreement says nothing of the rate's error.", "°C": [100, 200, 300, 400], "log10_rate_constant_cm3_per_molecule_and_s": {"ωB97M-V": [-29.3, -25.1, -22.4, -20.4], "PW6B95-D3(BJ)": [-28.6, -24.6, -21.9, -20.1], "PBE0-D3(BJ)": [-28.6, -24.5, -21.9, -20.0], "r²SCAN-D4": [-26.2, -22.7, -20.4, -18.7], "CCSD(T)": [-27.1, -23.4, -20.9, -19.2], "range": [3.1, 2.4, 2.0, 1.7]}, "ωB97M-V_log10_chance_per_collision": [-19.8, -15.7, -13.0, -11.1], "ωB97M-V_limited_at_300_°C_by": "the products' parting, so this is only a ceiling, and the need to line up can make the real rate far lower"}, "doubts": ["Some of these results are doubtful; see the notes after them."], "notes_on_the_results": {"doubts": ["At 100 °C and 1 bar a complex's free energy in ωB97M-V is 119 kJ/mol under both the free reactants' and the products'. So once collisions have cooled it the pair can be held there, and the products may come far more slowly than this rate, which counts only free reactants."]}, "run_times": ["search over shapes, conformers and spins, with the learned potential OrbMol-v2, 4 runs (2 to 16 atoms): 8 to 38 s each on 4 vCPUs (AMD EPYC).", "ωB97X-D3(BJ) relaxations and vibrations, and single points in four functionals, in PySCF (2 atoms): 22 s on 16 vCPUs (AMD EPYC).", "ωB97X-D3(BJ) relaxations and vibrations, and single points in four functionals, in PySCF, 2 runs (2 to 16 atoms): 8 to 340 s each on 4 vCPUs (AMD EPYC).", "ωB97X-D3(BJ) relaxations and vibrations, and single points in four functionals, in PySCF (16 atoms): 461 s on 8 vCPUs (AMD EPYC).", "search for a reaction's path, with the learned potential OrbMol-v2 (18 atoms): 645 s on 16 vCPUs (AMD EPYC).", "ωB97X-D3(BJ) single points along a path, in PySCF (18 atoms): 391 s on 8 vCPUs (AMD EPYC).", "ωB97X-D3(BJ) relaxation of a complex, its vibrations, and single points in four functionals, in PySCF (18 atoms): 699 s on 8 vCPUs (AMD EPYC).", "CCSD(T) in a triple-zeta basis, and MP2 in that and a quadruple-zeta one, in PySCF, 2 runs (2 atoms): 4 to 59 s each on 4 vCPUs (AMD EPYC).", "CCSD(T) in a triple-zeta basis, and MP2 in that and a quadruple-zeta one, in PySCF, 2 runs (16 atoms): 439 to 3,801 s each on 16 vCPUs (AMD EPYC)."]}